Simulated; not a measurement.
{"series": "Grain boundaries in ZrN (rock salt): symmetric tilt about [11-2]", "what_changes": "the tilt angle, which is 0° on (1-10)", "about": "These values are gathered from the members' own records, and the series may have further members that aren't given here. A pair of members is compared in the methods that have both. The methods disagree on it if two put it in opposite orders, each by more than any stated margin, and it's otherwise too close to tell if one is within that margin. Signs are counted likewise. A percentage is null where the mean size is within the margin. Agreement between methods doesn't show that they're right.", "quantities": [{"quantity": "the boundary's energy, in J/m²", "methods_and_checks": [{"for": ["23.1°, Σ75 (7-51)[11-2] symmetric tilt boundary", "85.1°, Σ59 (7-13)[11-2] symmetric tilt boundary", "180°, Σ3 (111)[1-10] symmetric tilt boundary"], "about": "DFT at 0 K in the DFT code, on the lowest form that a search with potentials found, but for any that was set aside. r²SCAN relaxed it, and PBEsol and RPBE are single points, scaled to their own bulk volumes. The boundary has the crystal's own composition. The parted faces keep the boundary's repeat, or a small multiple of it, with no larger reconstruction, and may keep part of the boundary. A larger repeat or a further search may find a weaker cut. Our energies of conducting compounds' boundaries have no lab check, as we found no usable measurement."}, {"for": ["44.4°, Σ21 (4-21)[11-2] symmetric tilt boundary", "63.0°, Σ11 (113)[1-10] symmetric tilt boundary", "101.5°, Σ5 (210)[001] symmetric tilt boundary", "122.9°, Σ35 (513)[11-2] symmetric tilt boundary", "135.6°, Σ7 (321)[-111] symmetric tilt boundary", "143.8°, Σ83 (735)[11-2] symmetric tilt boundary"], "about": "DFT at 0 K in the DFT code, on the lowest form that a search with potentials found, but for any that was set aside. r²SCAN relaxed it, and PBEsol and RPBE are single points, scaled to their own bulk volumes. The boundary has the crystal's own composition. The parted faces keep the boundary's repeat, with no larger reconstruction, and may keep part of the boundary. A larger repeat or a further search may find a weaker cut. Our energies of conducting compounds' boundaries have no lab check, as we found no usable measurement."}], "members": [{"member": "23.1°, Σ75 (7-51)[11-2] symmetric tilt boundary", "r²SCAN": 2.146, "PBEsol": 2.41, "RPBE": 1.905}, {"member": "44.4°, Σ21 (4-21)[11-2] symmetric tilt boundary", "r²SCAN": 2.143, "PBEsol": 2.443, "RPBE": 1.92}, {"member": "63.0°, Σ11 (113)[1-10] symmetric tilt boundary", "r²SCAN": 2.078, "PBEsol": 2.552, "RPBE": 1.932}, {"member": "85.1°, Σ59 (7-13)[11-2] symmetric tilt boundary", "r²SCAN": 2.276, "PBEsol": 2.514, "RPBE": 2.012}, {"member": "101.5°, Σ5 (210)[001] symmetric tilt boundary", "r²SCAN": 1.931, "PBEsol": 2.121, "RPBE": 1.595}, {"member": "122.9°, Σ35 (513)[11-2] symmetric tilt boundary", "r²SCAN": 2.238, "PBEsol": 2.448, "RPBE": 2.026}, {"member": "135.6°, Σ7 (321)[-111] symmetric tilt boundary", "r²SCAN": 2.293, "PBEsol": 2.509, "RPBE": 2.087}, {"member": "143.8°, Σ83 (735)[11-2] symmetric tilt boundary", "r²SCAN": 2.324, "PBEsol": 2.554, "RPBE": 2.089}, {"member": "180°, Σ3 (111)[1-10] symmetric tilt boundary", "note": "On average its cut runs about 3 Å to one side of the boundary's plane, so one face may keep most or all of the boundary.", "r²SCAN": 0.054, "PBEsol": 0.129, "RPBE": 0.104}], "agreement": {"margin": 0.02, "all methods": {"on_each_member's_sign": {"agree": 9, "disagree": 0}, "on_each_pair's_order": {"agree": 25, "disagree": 5, "too_close_to_tell": 6}}, "PBEsol against r²SCAN": {"on_each_member's_sign": {"agree": 9, "disagree": 0}, "on_each_pair's_order": {"agree": 27, "disagree": 5, "too_close_to_tell": 4}, "mean_difference": 0.244, "mean_absolute_difference_as_percent_of_the_mean_size": 12.6, "mean_absolute_difference_in_changes_between_members_as_percent_of_their_mean_size": 19.3}, "RPBE against r²SCAN": {"on_each_member's_sign": {"agree": 9, "disagree": 0}, "on_each_pair's_order": {"agree": 30, "disagree": 1, "too_close_to_tell": 5}, "mean_difference": -0.201, "mean_absolute_difference_as_percent_of_the_mean_size": 10.9, "mean_absolute_difference_in_changes_between_members_as_percent_of_their_mean_size": 18.7}}}, {"quantity": "the work of separation, in J/m²", "methods_and_checks": [{"for": ["23.1°, Σ75 (7-51)[11-2] symmetric tilt boundary", "85.1°, Σ59 (7-13)[11-2] symmetric tilt boundary", "180°, Σ3 (111)[1-10] symmetric tilt boundary"], "about": "DFT at 0 K in the DFT code, on the lowest form that a search with potentials found, but for any that was set aside. r²SCAN relaxed it, and PBEsol and RPBE are single points, scaled to their own bulk volumes. The boundary has the crystal's own composition. The parted faces keep the boundary's repeat, or a small multiple of it, with no larger reconstruction, and may keep part of the boundary. A larger repeat or a further search may find a weaker cut. Our energies of conducting compounds' boundaries have no lab check, as we found no usable measurement."}, {"for": ["44.4°, Σ21 (4-21)[11-2] symmetric tilt boundary", "63.0°, Σ11 (113)[1-10] symmetric tilt boundary", "101.5°, Σ5 (210)[001] symmetric tilt boundary", "122.9°, Σ35 (513)[11-2] symmetric tilt boundary", "135.6°, Σ7 (321)[-111] symmetric tilt boundary", "143.8°, Σ83 (735)[11-2] symmetric tilt boundary"], "about": "DFT at 0 K in the DFT code, on the lowest form that a search with potentials found, but for any that was set aside. r²SCAN relaxed it, and PBEsol and RPBE are single points, scaled to their own bulk volumes. The boundary has the crystal's own composition. The parted faces keep the boundary's repeat, with no larger reconstruction, and may keep part of the boundary. A larger repeat or a further search may find a weaker cut. Our energies of conducting compounds' boundaries have no lab check, as we found no usable measurement."}], "members": [{"member": "23.1°, Σ75 (7-51)[11-2] symmetric tilt boundary", "r²SCAN": 2.94, "PBEsol": 3.12, "RPBE": 2.29}, {"member": "44.4°, Σ21 (4-21)[11-2] symmetric tilt boundary", "r²SCAN": 2.62, "PBEsol": 2.75, "RPBE": 2.02}, {"member": "63.0°, Σ11 (113)[1-10] symmetric tilt boundary", "r²SCAN": 2.57, "PBEsol": 2.56, "RPBE": 1.92}, {"member": "85.1°, Σ59 (7-13)[11-2] symmetric tilt boundary", "r²SCAN": 2.08, "PBEsol": 2.16, "RPBE": 1.47}, {"member": "101.5°, Σ5 (210)[001] symmetric tilt boundary", "r²SCAN": 2.58, "PBEsol": 2.56, "RPBE": 2.0}, {"member": "122.9°, Σ35 (513)[11-2] symmetric tilt boundary", "r²SCAN": 2.7, "PBEsol": 2.89, "RPBE": 2.08}, {"member": "135.6°, Σ7 (321)[-111] symmetric tilt boundary", "r²SCAN": 2.7, "PBEsol": 2.91, "RPBE": 2.03}, {"member": "143.8°, Σ83 (735)[11-2] symmetric tilt boundary", "r²SCAN": 2.84, "PBEsol": 3.05, "RPBE": 2.18}, {"member": "180°, Σ3 (111)[1-10] symmetric tilt boundary", "note": "On average its cut runs about 3 Å to one side of the boundary's plane, so one face may keep most or all of the boundary.", "r²SCAN": 5.14, "PBEsol": 5.56, "RPBE": 4.2}], "agreement": {"margin": 0.04, "all methods": {"on_each_member's_sign": {"agree": 9, "disagree": 0}, "on_each_pair's_order": {"agree": 31, "disagree": 0, "too_close_to_tell": 5}}, "PBEsol against r²SCAN": {"on_each_member's_sign": {"agree": 9, "disagree": 0}, "on_each_pair's_order": {"agree": 33, "disagree": 0, "too_close_to_tell": 3}, "mean_difference": 0.154, "mean_absolute_difference_as_percent_of_the_mean_size": 5.5, "mean_absolute_difference_in_changes_between_members_as_percent_of_their_mean_size": 19.6}, "RPBE against r²SCAN": {"on_each_member's_sign": {"agree": 9, "disagree": 0}, "on_each_pair's_order": {"agree": 31, "disagree": 0, "too_close_to_tell": 5}, "mean_difference": -0.664, "mean_absolute_difference_as_percent_of_the_mean_size": 22.9, "mean_absolute_difference_in_changes_between_members_as_percent_of_their_mean_size": 12.8}}}, {"quantity": "the excess volume, in Å³/Å²", "methods_and_checks": [{"for": ["23.1°, Σ75 (7-51)[11-2] symmetric tilt boundary", "85.1°, Σ59 (7-13)[11-2] symmetric tilt boundary", "180°, Σ3 (111)[1-10] symmetric tilt boundary"], "about": "DFT at 0 K in the DFT code, on the lowest form that a search with potentials found, but for any that was set aside. r²SCAN relaxed it, and PBEsol and RPBE are single points, scaled to their own bulk volumes. The boundary has the crystal's own composition. The parted faces keep the boundary's repeat, or a small multiple of it, with no larger reconstruction, and may keep part of the boundary. A larger repeat or a further search may find a weaker cut. Our energies of conducting compounds' boundaries have no lab check, as we found no usable measurement."}, {"for": ["44.4°, Σ21 (4-21)[11-2] symmetric tilt boundary", "63.0°, Σ11 (113)[1-10] symmetric tilt boundary", "101.5°, Σ5 (210)[001] symmetric tilt boundary", "122.9°, Σ35 (513)[11-2] symmetric tilt boundary", "135.6°, Σ7 (321)[-111] symmetric tilt boundary", "143.8°, Σ83 (735)[11-2] symmetric tilt boundary"], "about": "DFT at 0 K in the DFT code, on the lowest form that a search with potentials found, but for any that was set aside. r²SCAN relaxed it, and PBEsol and RPBE are single points, scaled to their own bulk volumes. The boundary has the crystal's own composition. The parted faces keep the boundary's repeat, with no larger reconstruction, and may keep part of the boundary. A larger repeat or a further search may find a weaker cut. Our energies of conducting compounds' boundaries have no lab check, as we found no usable measurement."}], "members": [{"member": "23.1°, Σ75 (7-51)[11-2] symmetric tilt boundary", "r²SCAN": 0.73}, {"member": "44.4°, Σ21 (4-21)[11-2] symmetric tilt boundary", "r²SCAN": 0.64}, {"member": "63.0°, Σ11 (113)[1-10] symmetric tilt boundary", "r²SCAN": 0.86}, {"member": "85.1°, Σ59 (7-13)[11-2] symmetric tilt boundary", "r²SCAN": 0.7}, {"member": "101.5°, Σ5 (210)[001] symmetric tilt boundary", "r²SCAN": 1.07}, {"member": "122.9°, Σ35 (513)[11-2] symmetric tilt boundary", "r²SCAN": 0.52}, {"member": "135.6°, Σ7 (321)[-111] symmetric tilt boundary", "r²SCAN": 0.5}, {"member": "143.8°, Σ83 (735)[11-2] symmetric tilt boundary", "r²SCAN": 0.58}, {"member": "180°, Σ3 (111)[1-10] symmetric tilt boundary", "note": "On average its cut runs about 3 Å to one side of the boundary's plane, so one face may keep most or all of the boundary.", "r²SCAN": 0.08}]}]}